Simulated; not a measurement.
{"material": "R-3m KPrS₂(10-14) on P2/c ScTaO₄(110)", "family": "junctions of semiconductors and insulators", "design": {"substrate": "ScTaO4", "film": "KPrS2", "fit": 1}, "method": "One abrupt interface between two stoichiometric slabs in vacuum, at 0 K, with the film strained to the substrate. Indices are on the axes of each space group's standard setting. Each crystal was relaxed beforehand in r²SCAN+rVV10 in VASP. The learned potential PET-MAD ranked its faces and endings, and with D3 chose the arrangement, and but for magnetic metals and some other magnets set the film's thinning and inner displacements and each slab's far face, which DFT holds as they are. r²SCAN+rVV10 in our DFT code (PAW, 480 eV, dipole correction) relaxed up to 6 Å on each side of the interface, and the same atoms of each slab alone, for up to three pairs of endings. The values are those of the pair with the highest work of separation less the cost of its two cuts, which is the potential's less what the bare slabs gain in DFT. Band edges are those of the unstrained bulk crystals in HSE06, plus any spin–orbit shift from r²SCAN in VASP, lined up by the atoms' potentials in each slab's middle, and followed to the interface along any field there.", "check_against_measurements": {"summary": "The valence offsets were compared with published measurements on 103 pairs, whatever face was measured, and the conduction offsets on 40, many of them derived from measured gaps. They were 0.91 and 0.93 eV off (root mean square). Half of the valence offsets were within 0.38 eV, but 19 missed by over 1 eV, and the worst by 3.9 eV. Sorted afterwards, those with a face that is said to be made neutral by a partly filled plane, or with a warning of a field, did no better than predicting no change, and those with a gap of over 6 eV were about 1.2 eV off. The work and the dipole are unchecked. About a fifth of the library was added after this comparison: most of its magnets, ordered alloys and semimetals, every crystal of over 24 atoms, and those with Pr, Nd or a noble gas.", "properties": {"valence offset": {"bar": "missed, with a mean error in a change of 0.92 eV, against a bar of 0.35 and 1.76 for predicting no change", "least_change_taken_as_resolved": "0.95 eV"}, "conduction offset": {"bar": "missed, with a mean error in a change of 0.70 eV, against a bar of 0.35 and 1.42 for predicting no change", "least_change_taken_as_resolved": "0.95 eV"}}}, "warnings": ["The 4f electrons of Pr are held in the core, as for a trivalent atom, by pslibrary's PAW files with an added f projector that was set by agreement with VASP.", "In real KPrS₂, 4f levels can lie inside this gap, which may then be narrower, and neither code has them.", "Nothing tests how far the two crystals would react in time, or whether this interface could be grown. Other faces, endings or oxygen contents can give very different values."], "caution": "Some of these results are doubtful; see the notes after them.", "substrate": {"formula": "ScTaO4", "space_group": "P2/c", "lattice_lengths_A": [4.803, 5.675, 5.108], "face": "(110)", "cells_in_the_ending": 1, "outer_planes_before_relaxing": "ScTaO₂, O₂ at 0.8 Å, O₂ at 2.0 Å, ScTaO₂ at 2.7 Å", "on_the_relaxed_bare_face": "each element's outermost atom lies at a depth of 0.0 Å for O, 0.6 Å for Sc and 0.7 Å for Ta", "hse06_gap_eV": 5.79, "r2scan_rvv10_gap_without_spin_orbit_coupling_eV": 4.66, "spin_orbit_coupling_included": true, "bare_ionisation_energy_eV": 8.08, "bare_electron_affinity_eV": 2.29}, "film": {"formula": "KPrS2", "space_group": "R-3m", "lattice_lengths_A": [4.207, 4.207, 21.896], "face": "(10-14)", "cells_in_the_ending": 1, "outer_planes_before_relaxing": "KPrS, S at 0.3 Å", "on_the_relaxed_bare_face": "each element's outermost atom lies at a depth of 0.0 Å for K, 0.0 Å for S and 0.3 Å for Pr", "note": "The lattice lengths are the unstrained crystal's, and the bare levels the strained film's.", "hse06_gap_eV": 3.08, "r2scan_rvv10_gap_without_spin_orbit_coupling_eV": 2.54, "spin_orbit_coupling_included": true, "bare_ionisation_energy_eV": 5.44, "bare_electron_affinity_eV": 2.36}, "fit": "3 cells of KPrS₂(10-14) on 3 of ScTaO₄(110), with [20-2-1] along [1-11], in 113.9 Å² and 252 atoms; the film is strained by +3.2% and −0.3% in the plane and −0.4% along its normal", "values": {"valence_offset_eV": 2.31, "conduction_offset_eV": -0.41, "work_of_separation_J_per_m2": 0.72, "shortest_distance_across_A": 2.22, "interface_dipole_eV": -0.34, "alignment": "straddling (type I), with the lower conduction edge in KPrS₂ and the higher valence edge in KPrS₂"}, "standard_errors": {}, "definitions": {"valence_offset_eV": "The film's valence edge less the substrate's.", "conduction_offset_eV": "The film's conduction edge less the substrate's.", "work_of_separation_J_per_m2": "The energy to part the interface into two relaxed slabs, with the film still strained.", "shortest_distance_across_A": "The shortest distance between an atom of the substrate and one of the film.", "interface_dipole_eV": "How far joining raises the film's levels against the substrate's, from where a common vacuum level puts them."}, "search": ["the learned potential PET-MAD, with D3's dispersion, relaxed 32 placings, and has a work of separation of 0.73 J/m² for this one", "ScTaO₄ ends, before relaxing and in one cell of its face, in ScTaO₂, O₂ at 0.8 Å, O₂ at 2.0 Å, ScTaO₂ at 2.7 Å", "KPrS₂ ends, before relaxing and in one cell of its face, in KPrS, S at 0.3 Å", "the potential has no spin, and was given La in place of Pr"], "other_endings": [], "bonding": "shortest distance across 2.22 Å (Pr–O, the film's atom first); contacts within 1.17 times their covalent radii and 0.7 Å of both atoms' shortest: Pr–O 2.6 per nm² at 2.22–2.61 Å, S–Sc 1.8 per nm² at 2.51–3.15 Å, K–O 2.6 per nm² at 2.54–2.77 Å, S–Ta 0.9 per nm² at 2.89 Å", "structure": {"cell_A": [[4.986, 7.434, 0.0], [-10.339, 7.434, 0.0], [0.0, 0.0, 50.4]], "symbols": "O O Sc Ta O O O O Ta Sc O O O O Sc Ta O O O O Ta Sc O O O O Sc Ta O O O O Ta Sc O O O O Sc Ta O O O O Sc Ta O O O O Sc Ta O O O O Ta Sc O O O O Sc Ta O O O O Ta Sc O O O O Sc Ta O O O O Ta Sc O O O O Sc Ta O O O O Ta Sc O O O O Sc Ta O O O O Sc Ta O O O O Sc Ta O O O O Ta Sc O O O O Sc Ta O O O O Ta Sc O O O O Sc Ta O O O O Ta Sc O O O O Sc Ta O O O O Ta Sc O O O O Sc Ta O O O O Sc Ta O O O O Sc Ta O O O O Ta Sc O O S K Pr S S K Pr S S K Pr S S K Pr S S K Pr S S K Pr S S K Pr S S K Pr S S K Pr S S K Pr S S K Pr S S K Pr S S K Pr S S K Pr S S K Pr S S K Pr S S K Pr S S K Pr S", "substrate_atoms": 180, "positions_from_the_learned_potential_A": [[-3.41, 11.78, 7.31], [-3.87, 8.33, 7.25], [-8.62, 6.35, 7.88], [-3.89, 10.07, 7.99], [-5.61, 10.46, 8.4], [-6.87, 6.92, 8.5], [-3.0, 9.79, 9.62], [-4.62, 13.47, 9.64], [-6.19, 6.92, 10.23], [-1.21, 10.63, 10.27], [-0.35, 8.65, 10.47], [-2.12, 12.46, 10.51], [-7.84, 7.32, 11.28], [-4.56, 11.15, 11.33], [-3.74, 9.12, 11.54], [-3.76, 12.84, 11.54], [-5.27, 6.38, 12.07], [-2.01, 10.11, 12.19], [-3.01, 12.76, 13.27], [-4.69, 9.06, 13.37], [-1.22, 10.05, 13.9], [-6.26, 6.33, 13.9], [-5.44, 4.33, 14.11], [-2.14, 8.15, 14.14], [-2.85, 10.41, 14.97], [-4.66, 14.23, 15.0], [-3.83, 12.23, 15.2], [-3.77, 8.51, 15.21], [-0.29, 9.5, 15.74], [-7.09, 5.8, 15.84], [-3.01, 8.43, 16.93], [-4.82, 12.16, 17.03], [-6.32, 5.72, 17.57], [-1.28, 9.43, 17.57], [-0.45, 7.44, 17.77], [-2.26, 11.25, 17.81], [-7.96, 6.08, 18.63], [-4.66, 9.89, 18.67], [-3.83, 7.9, 18.87], [-3.89, 11.61, 18.87], [-5.4, 5.17, 19.41], [-2.1, 8.9, 19.51], [-3.11, 11.53, 20.62], [-4.81, 7.9, 20.73], [-6.37, 5.09, 21.22], [-1.29, 8.84, 21.2], [-0.55, 10.57, 21.4], [-7.39, 6.89, 21.5], [-2.85, 9.19, 22.51], [-4.81, 12.96, 22.34], [-3.85, 11.03, 22.56], [-9.06, 7.26, 22.46], [-0.33, 8.42, 23.04], [-2.11, 11.97, 23.3], [-8.61, 7.2, 24.3], [-4.81, 10.81, 24.33], [-1.09, 11.71, 24.9], [-1.71, 8.35, 24.53], [-5.93, 6.15, 25.44], [-1.94, 10.12, 25.45], [1.82, 4.35, 7.31], [-8.98, 8.33, 7.25], [1.6, 6.35, 7.88], [1.34, 2.64, 7.99], [-0.38, 3.02, 8.4], [3.35, 6.92, 8.5], [-8.11, 9.79, 9.62], [0.61, 6.03, 9.64], [4.03, 6.92, 10.23], [-6.31, 10.63, 10.27], [-5.46, 8.65, 10.47], [3.11, 5.03, 10.51], [2.38, 7.32, 11.28], [0.67, 3.72, 11.33], [-8.84, 9.12, 11.54], [1.47, 5.41, 11.54], [-5.39, 13.82, 12.07], [-7.12, 10.11, 12.19], [2.22, 5.33, 13.27], [0.54, 1.63, 13.37], [-6.32, 10.05, 13.9], [3.95, 6.33, 13.9], [-5.56, 11.77, 14.11], [-7.25, 8.15, 14.14], [-7.96, 10.41, 14.97], [0.58, 6.79, 15.0], [1.4, 4.8, 15.2], [-8.88, 8.51, 15.21], [-5.4, 9.5, 15.74], [3.13, 5.8, 15.84], [-8.12, 8.43, 16.93], [0.42, 4.73, 17.03], [-6.45, 13.15, 17.57], [-6.39, 9.43, 17.57], [-5.56, 7.44, 17.77], [-7.37, 11.25, 17.81], [2.26, 6.08, 18.63], [0.58, 2.46, 18.67], [-8.94, 7.9, 18.87], [1.34, 4.18, 18.87], [-5.52, 12.6, 19.41], [-7.21, 8.9, 19.51], [2.08, 4.11, 20.62], [-9.96, 7.83, 20.7], [-6.52, 12.53, 21.21], [-6.46, 8.85, 21.24], [-5.65, 10.52, 21.47], [2.81, 6.9, 21.51], [-8.09, 9.17, 22.34], [0.38, 5.64, 22.49], [1.24, 3.55, 22.53], [1.27, 7.35, 22.67], [-5.64, 8.19, 23.12], [-7.3, 11.85, 23.13], [2.16, 7.3, 24.28], [0.54, 3.77, 24.39], [-6.5, 11.32, 24.72], [-6.83, 7.82, 24.77], [-6.33, 12.95, 25.59], [-7.32, 9.74, 25.41], [-3.29, 4.35, 7.31], [1.24, 8.33, 7.25], [-3.51, 6.35, 7.88], [1.22, 10.07, 7.99], [-0.51, 10.46, 8.4], [-1.76, 6.92, 8.5], [-2.88, 2.36, 9.62], [-4.5, 6.03, 9.64], [-1.08, 6.92, 10.23], [-1.08, 3.19, 10.27], [-0.23, 1.21, 10.47], [-1.99, 5.03, 10.51], [-2.73, 7.32, 11.28], [-4.44, 3.72, 11.33], [1.37, 9.12, 11.54], [-3.64, 5.41, 11.54], [-0.16, 6.38, 12.07], [-1.89, 2.67, 12.19], [-2.89, 5.33, 13.27], [0.42, 9.06, 13.37], [-1.09, 2.62, 13.9], [-1.16, 6.33, 13.9], [-0.33, 4.33, 14.11], [2.97, 8.15, 14.14], [-2.73, 2.98, 14.97], [-4.53, 6.79, 15.0], [-3.71, 4.8, 15.2], [1.34, 8.51, 15.21], [-0.17, 2.07, 15.74], [-1.98, 5.8, 15.84], [2.1, 8.43, 16.93], [-4.69, 4.73, 17.03], [-1.22, 5.72, 17.57], [-1.16, 2.0, 17.57], [4.66, 7.44, 17.77], [-2.14, 3.81, 17.81], [-2.85, 6.08, 18.63], [0.45, 9.89, 18.67], [1.28, 7.9, 18.87], [-3.77, 4.18, 18.87], [-0.29, 5.17, 19.41], [-1.98, 1.47, 19.51], [-2.95, 4.14, 20.57], [0.27, 7.81, 20.7], [-1.27, 5.21, 21.18], [-1.24, 1.41, 21.24], [-0.46, 3.11, 21.44], [-2.28, 6.99, 21.49], [2.13, 9.22, 22.26], [-4.67, 5.58, 22.3], [-3.75, 3.63, 22.46], [-3.95, 7.29, 22.56], [-0.37, 0.78, 23.09], [-2.07, 4.69, 23.04], [-3.3, 7.22, 24.29], [-4.51, 3.62, 24.31], [-0.89, 4.98, 24.5], [4.01, 7.45, 24.95], [-0.61, 6.75, 25.1], [-1.94, 4.25, 25.76], [-6.7, 11.95, 43.15], [3.28, 7.86, 43.09], [0.86, 4.25, 42.91], [-2.03, 3.82, 42.89], [0.76, 4.07, 40.12], [-6.51, 12.35, 40.01], [-9.02, 8.61, 40.03], [3.45, 8.23, 39.88], [-9.06, 8.51, 37.11], [0.91, 4.42, 36.97], [3.4, 8.14, 36.97], [0.54, 7.76, 36.82], [3.39, 8.04, 34.09], [-8.86, 8.9, 33.95], [-6.36, 12.62, 33.95], [1.11, 4.81, 33.8], [-6.42, 12.52, 31.11], [3.56, 8.38, 30.85], [1.03, 4.69, 30.87], [-1.83, 4.25, 30.85], [0.93, 4.62, 28.05], [0.65, 7.7, 27.35], [-2.0, 4.1, 27.94], [-1.11, 1.21, 27.15], [-3.25, 9.47, 43.15], [-3.61, 12.82, 43.09], [-6.03, 9.2, 42.91], [-8.92, 8.78, 42.89], [-6.14, 9.03, 40.12], [-3.06, 9.88, 40.01], [-5.57, 6.13, 40.03], [-3.44, 13.19, 39.88], [-5.61, 6.03, 37.11], [-5.99, 9.37, 36.97], [-3.49, 13.09, 36.97], [-6.36, 12.72, 36.82], [-3.5, 12.99, 34.09], [-5.41, 6.42, 33.95], [-2.92, 10.14, 33.95], [-5.78, 9.77, 33.8], [-2.98, 10.04, 31.08], [-8.31, 5.98, 30.83], [-5.85, 9.61, 30.9], [-8.71, 9.28, 30.66], [-5.77, 9.59, 28.09], [-6.09, 12.95, 28.13], [-8.6, 9.34, 27.68], [-8.13, 6.61, 27.67], [0.2, 6.99, 43.15], [-0.17, 10.34, 43.09], [-2.59, 6.72, 42.91], [-5.47, 6.3, 42.89], [-2.69, 6.55, 40.12], [0.38, 7.4, 40.01], [-2.13, 3.65, 40.03], [0.01, 10.71, 39.88], [-2.17, 3.55, 37.11], [-2.54, 6.9, 36.97], [-0.05, 10.62, 36.97], [-2.91, 10.24, 36.82], [-0.05, 10.51, 34.09], [-1.96, 3.95, 33.95], [0.53, 7.66, 33.95], [-2.34, 7.29, 33.8], [0.49, 7.58, 31.04], [0.06, 10.86, 30.83], [-2.38, 7.16, 30.87], [-5.25, 6.76, 30.78], [-2.46, 7.01, 28.05], [-2.83, 10.3, 27.92], [-5.31, 6.63, 27.85], [-4.89, 3.87, 27.58]], "relaxed_positions_A": [[-3.41, 11.78, 7.31], [-3.87, 8.33, 7.25], [-8.62, 6.35, 7.88], [-3.89, 10.07, 7.99], [-5.61, 10.46, 8.4], [-6.87, 6.92, 8.5], [-3.0, 9.79, 9.62], [-4.62, 13.47, 9.64], [-6.19, 6.92, 10.23], [-1.21, 10.63, 10.27], [-0.35, 8.65, 10.47], [-2.12, 12.46, 10.51], [-7.84, 7.32, 11.28], [-4.56, 11.15, 11.33], [-3.74, 9.12, 11.54], [-3.76, 12.84, 11.54], [-5.27, 6.38, 12.07], [-2.01, 10.11, 12.19], [-3.01, 12.76, 13.27], [-4.69, 9.06, 13.37], [-1.22, 10.05, 13.9], [-6.26, 6.33, 13.9], [-5.44, 4.33, 14.11], [-2.14, 8.15, 14.14], [-2.85, 10.41, 14.97], [-4.66, 14.23, 15.0], [-3.83, 12.23, 15.2], [-3.77, 8.51, 15.21], [-0.29, 9.5, 15.74], [-7.09, 5.8, 15.84], [-3.01, 8.43, 16.93], [-4.82, 12.16, 17.03], [-6.32, 5.72, 17.57], [-1.28, 9.43, 17.57], [-0.45, 7.44, 17.77], [-2.26, 11.25, 17.81], [-7.96, 6.08, 18.63], [-4.66, 9.89, 18.67], [-3.83, 7.9, 18.87], [-3.89, 11.61, 18.87], [-5.4, 5.17, 19.41], [-2.1, 8.9, 19.51], [-3.12, 11.53, 20.61], [-4.81, 7.89, 20.72], [-6.37, 5.07, 21.25], [-1.3, 8.82, 21.22], [-0.55, 10.55, 21.4], [-7.39, 6.87, 21.47], [-2.88, 9.19, 22.47], [-4.81, 12.96, 22.33], [-3.84, 11.03, 22.59], [-9.05, 7.26, 22.44], [-0.36, 8.38, 23.05], [-2.1, 11.95, 23.32], [-8.6, 7.18, 24.27], [-4.85, 10.8, 24.32], [-1.06, 11.69, 24.93], [-1.67, 8.29, 24.62], [-5.86, 6.14, 25.43], [-1.95, 10.11, 25.45], [1.82, 4.35, 7.31], [-8.98, 8.33, 7.25], [1.6, 6.35, 7.88], [1.34, 2.64, 7.99], [-0.38, 3.02, 8.4], [3.35, 6.92, 8.5], [-8.11, 9.79, 9.62], [0.61, 6.03, 9.64], [4.03, 6.92, 10.23], [-6.31, 10.63, 10.27], [-5.46, 8.65, 10.47], [3.11, 5.03, 10.51], [2.38, 7.32, 11.28], [0.67, 3.72, 11.33], [-8.84, 9.12, 11.54], [1.47, 5.41, 11.54], [-5.39, 13.82, 12.07], [-7.12, 10.11, 12.19], [2.22, 5.33, 13.27], [0.54, 1.63, 13.37], [-6.32, 10.05, 13.9], [3.95, 6.33, 13.9], [-5.56, 11.77, 14.11], [-7.25, 8.15, 14.14], [-7.96, 10.41, 14.97], [0.58, 6.79, 15.0], [1.4, 4.8, 15.2], [-8.88, 8.51, 15.21], [-5.4, 9.5, 15.74], [3.13, 5.8, 15.84], [-8.12, 8.43, 16.93], [0.42, 4.73, 17.03], [-6.45, 13.15, 17.57], [-6.39, 9.43, 17.57], [-5.56, 7.44, 17.77], [-7.37, 11.25, 17.81], [2.26, 6.08, 18.63], [0.58, 2.46, 18.67], [-8.94, 7.9, 18.87], [1.34, 4.18, 18.87], [-5.52, 12.6, 19.41], [-7.21, 8.9, 19.51], [2.08, 4.11, 20.61], [-9.96, 7.81, 20.68], [-6.52, 12.51, 21.23], [-6.45, 8.83, 21.25], [-5.65, 10.51, 21.46], [2.81, 6.88, 21.5], [-8.1, 9.16, 22.3], [0.38, 5.62, 22.49], [1.24, 3.53, 22.53], [1.27, 7.34, 22.66], [-5.66, 8.16, 23.13], [-7.31, 11.83, 23.13], [2.17, 7.3, 24.27], [0.52, 3.72, 24.38], [-6.53, 11.31, 24.74], [-6.85, 7.79, 24.86], [-6.35, 12.97, 25.57], [-7.37, 9.74, 25.41], [-3.29, 4.35, 7.31], [1.24, 8.33, 7.25], [-3.51, 6.35, 7.88], [1.22, 10.07, 7.99], [-0.51, 10.46, 8.4], [-1.76, 6.92, 8.5], [-2.88, 2.36, 9.62], [-4.5, 6.03, 9.64], [-1.08, 6.92, 10.23], [-1.08, 3.19, 10.27], [-0.23, 1.21, 10.47], [-1.99, 5.03, 10.51], [-2.73, 7.32, 11.28], [-4.44, 3.72, 11.33], [1.37, 9.12, 11.54], [-3.64, 5.41, 11.54], [-0.16, 6.38, 12.07], [-1.89, 2.67, 12.19], [-2.89, 5.33, 13.27], [0.42, 9.06, 13.37], [-1.09, 2.62, 13.9], [-1.16, 6.33, 13.9], [-0.33, 4.33, 14.11], [2.97, 8.15, 14.14], [-2.73, 2.98, 14.97], [-4.53, 6.79, 15.0], [-3.71, 4.8, 15.2], [1.34, 8.51, 15.21], [-0.17, 2.07, 15.74], [-1.98, 5.8, 15.84], [2.1, 8.43, 16.93], [-4.69, 4.73, 17.03], [-1.22, 5.72, 17.57], [-1.16, 2.0, 17.57], [4.66, 7.44, 17.77], [-2.14, 3.81, 17.81], [-2.85, 6.08, 18.63], [0.45, 9.89, 18.67], [1.28, 7.9, 18.87], [-3.77, 4.18, 18.87], [-0.29, 5.17, 19.41], [-1.98, 1.47, 19.51], [-2.95, 4.13, 20.56], [0.27, 7.8, 20.7], [-1.27, 5.22, 21.19], [-1.24, 1.4, 21.25], [-0.47, 3.1, 21.42], [-2.29, 6.97, 21.47], [2.11, 9.21, 22.25], [-4.66, 5.57, 22.3], [-3.74, 3.63, 22.46], [-3.95, 7.3, 22.57], [-0.36, 0.77, 23.08], [-2.06, 4.67, 23.02], [-3.25, 7.19, 24.27], [-4.52, 3.57, 24.29], [-0.88, 4.94, 24.5], [4.02, 7.46, 24.96], [-0.56, 6.7, 25.12], [-1.97, 4.21, 25.71], [-6.73, 11.88, 43.08], [3.25, 7.79, 43.02], [0.83, 4.17, 42.84], [-2.06, 3.75, 42.81], [0.72, 4.0, 40.04], [-6.54, 12.28, 39.94], [-9.05, 8.54, 39.95], [3.42, 8.16, 39.81], [-9.09, 8.44, 37.04], [0.87, 4.35, 36.89], [3.37, 8.07, 36.89], [0.5, 7.69, 36.75], [3.36, 7.97, 34.02], [-8.89, 8.83, 33.87], [-6.4, 12.55, 33.87], [1.08, 4.74, 33.73], [-6.44, 12.46, 31.03], [3.55, 8.35, 30.83], [1.03, 4.67, 30.84], [-1.84, 4.25, 30.8], [0.9, 4.62, 27.99], [0.69, 7.69, 27.38], [-1.99, 4.12, 27.93], [-1.1, 1.25, 27.15], [-3.28, 9.4, 43.08], [-3.65, 12.75, 43.02], [-6.06, 9.13, 42.84], [-8.95, 8.7, 42.81], [-6.17, 8.96, 40.04], [-3.09, 9.81, 39.94], [-5.61, 6.06, 39.95], [-3.47, 13.11, 39.81], [-5.65, 5.96, 37.04], [-6.02, 9.3, 36.89], [-3.53, 13.02, 36.89], [-6.39, 12.65, 36.75], [-3.53, 12.92, 34.02], [-5.44, 6.35, 33.87], [-2.95, 10.07, 33.87], [-5.81, 9.7, 33.73], [-3.0, 9.98, 31.01], [-8.32, 5.94, 30.81], [-5.85, 9.59, 30.86], [-8.71, 9.26, 30.59], [-5.75, 9.56, 28.01], [-6.05, 12.96, 28.09], [-8.59, 9.36, 27.69], [-8.1, 6.63, 27.51], [0.16, 6.92, 43.08], [-0.2, 10.27, 43.02], [-2.62, 6.65, 42.84], [-5.51, 6.23, 42.81], [-2.72, 6.48, 40.04], [0.35, 7.33, 39.94], [-2.16, 3.58, 39.95], [-0.03, 10.64, 39.81], [-2.2, 3.48, 37.04], [-2.57, 6.83, 36.89], [-0.08, 10.54, 36.89], [-2.94, 10.17, 36.75], [-0.09, 10.44, 34.02], [-2.0, 3.87, 33.87], [0.5, 7.59, 33.87], [-2.37, 7.22, 33.73], [0.47, 7.52, 30.96], [0.05, 10.83, 30.83], [-2.38, 7.14, 30.85], [-5.26, 6.74, 30.72], [-2.45, 7.0, 27.99], [-2.82, 10.29, 27.89], [-5.28, 6.63, 27.86], [-4.88, 3.87, 27.55]], "largest_force_eV_per_A": 0.059}, "notes_on_the_results": {"warnings": ["The joined cell has rearranged, moving an atom of O in ScTaO₄ by 1.8 Å, and another search could end elsewhere.", "The crystals have begun to react or mix, and the values include that. These atoms have lost at least half of their shortest bonds to their own crystal, and are bonded to the other: 1 O of ScTaO₄ (from Sc to Pr)."]}, "run_times": ["structure search with the learned potential PET-MAD and D3 (252 atoms): 994 s on 16 vCPUs (AMD EPYC).", "r²SCAN+rVV10 potentials and edges of a bulk crystal in our DFT code, 2 runs (4 to 12 atoms): 5 s each on 16 vCPUs (AMD EPYC).", "HSE06 band edges of a bulk crystal in our DFT code (12 atoms): 11 s on 16 vCPUs (AMD EPYC).", "HSE06 band edges of a bulk crystal in our DFT code (4 atoms): 12 s on 16 vCPUs (AMD EPYC).", "r²SCAN+rVV10 relaxation of a slab in our DFT code, 3 runs (72 to 252 atoms): 201 to 955 s each on 16 vCPUs (Intel Xeon).", "r²SCAN+rVV10 single point of a slab in our DFT code (252 atoms): 171 s on 60 vCPUs (Intel Xeon).", "r²SCAN+rVV10 single point of a slab in our DFT code, 2 runs (72 to 180 atoms): 65 to 257 s each on 16 vCPUs (Intel Xeon)."]}